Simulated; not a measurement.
{"formula": "Sr(H2PO4)2", "space_group": "P1", "property": "Bader charges", "method": {"name": "r²SCAN+rVV10, with Bader's analysis of the density", "program": "our DFT code", "known_error": "In our tests on over 100 crystals, our DFT code's and VASP's mean charges of an element differed by 0.01 e in the median, and by about 0.3 e at most, in perchlorates, where our DFT code's match a calculation with all the electrons."}, "notes": ["Sites are numbered by element in the order of the structure's list, and are given only where an element's atoms differ by 0.05 e or more.", "A Bader charge is not an oxidation state: in a salt it's usually smaller, and in an alloy it also counts how the atoms share the space.", "Our own script averages the atoms' charges, and gives any maximum of the density on a bond between two like atoms of a non-metal or metalloid to those atoms.", "The remaining notes are on the crystal's structure and ground state.", "The gap in r²SCAN+rVV10 is typically 20 to 30% too narrow, by our tests."], "structure": {"cell": {"a": 5.755, "b": 7.629, "c": 8.209, "alpha": 108.67, "beta": 109.47, "gamma": 94.44}, "sites": [["Sr", "1a", 0, 0, 0], ["Sr", "1a", 0.3603, 0.6051, 0.8311], ["H", "1a", 0.04, 0.1701, 0.6454], ["H", "1a", 0.2023, 0.8244, 0.4341], ["H", "1a", 0.3289, 0.435, 0.1909], ["H", "1a", 0.4263, 0.2847, 0.4232], ["H", "1a", 0.6069, 0.9786, 0.486], ["H", "1a", 0.6953, 0.3234, 0.925], ["H", "1a", 0.7711, 0.6207, 0.347], ["H", "1a", 0.9369, 0.3185, 0.4085], ["P", "1a", 0.017, 0.5701, 0.1187], ["P", "1a", 0.3569, 0.0396, 0.725], ["P", "1a", 0.6744, 0.0472, 0.2666], ["P", "1a", 0.69, 0.5555, 0.5648], ["O", "1a", 0.0242, 0.6556, 0.3149], ["O", "1a", 0.1346, 0.7049, 0.0552], ["O", "1a", 0.1533, 0.393, 0.1008], ["O", "1a", 0.2159, 0.2137, 0.7345], ["O", "1a", 0.2291, 0.9011, 0.7792], ["O", "1a", 0.3383, 0.9499, 0.52], ["O", "1a", 0.4384, 0.1268, 0.2399], ["O", "1a", 0.4531, 0.4058, 0.5291], ["O", "1a", 0.6172, 0.5886, 0.374], ["O", "1a", 0.6303, 0.1306, 0.8471], ["O", "1a", 0.6708, 0.878, 0.109], ["O", "1a", 0.6924, 0.7249, 0.7219], ["O", "1a", 0.7393, 0.4735, 0.9827], ["O", "1a", 0.7554, 0.0145, 0.4585], ["O", "1a", 0.909, 0.1981, 0.3014], ["O", "1a", 0.9248, 0.4738, 0.5943]], "relaxed_in": "r²SCAN+rVV10", "starting_structure": "a guess, made by putting other elements into another crystal's structure, and relaxing or resizing it with learned potentials"}, "values": {"mean_charges_e": {"Sr": 1.71, "H": 0.67, "P": 3.87, "O": -1.51}, "charges_of_unlike_sites_e": {"O1": -1.52, "O2": -1.57, "O3": -1.45, "O4": -1.45, "O5": -1.57, "O6": -1.49, "O7": -1.55, "O8": -1.48, "O9": -1.47, "O10": -1.54, "O11": -1.57, "O12": -1.57, "O13": -1.51, "O14": -1.46, "O15": -1.48, "O16": -1.56}, "mean_basin_volumes_Å3": {"Sr": 16.6, "H": 1.4, "P": 2.8, "O": 16.2}}, "ground_state": {"method": "r²SCAN+rVV10", "program": "our DFT code", "energy_above_hull_meV_per_atom": 0, "magnetic_order": "none"}, "run_times": {"this_property": ["Our DFT code, r²SCAN+rVV10 single point with Bader charges (30 atoms, 128 k-points): 35 s on 16 vCPUs (Intel Xeon)."]}}